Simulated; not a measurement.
{"material": "I4/mmm NbPd₃(001) on I4/mmm Nd₂O₂Te(102)", "family": "metals on semiconductors and insulators", "design": {"substrate": "Nd2O2Te", "film": "NbPd3", "fit": 1}, "method": "One abrupt interface between two stoichiometric slabs in vacuum, at 0 K, with the film strained to the substrate. Indices are on the axes of each space group's standard setting. Each crystal was relaxed beforehand in r²SCAN+rVV10 in VASP. The learned potential PET-MAD ranked its faces and endings, and with D3 chose the arrangement, and but for magnetic metals and some other magnets set the film's thinning and inner displacements and each slab's far face, which DFT holds as they are. r²SCAN+rVV10 in our DFT code (PAW, 480 eV, dipole correction) relaxed up to 6 Å on each side of the interface, and the same atoms of each slab alone, for up to three pairs of endings. The values are those of the pair with the highest work of separation less the cost of its two cuts, which is the potential's less what the bare slabs gain in DFT. Band edges are those of the unstrained bulk crystals in HSE06, plus any spin–orbit shift from r²SCAN in VASP, lined up by the atoms' potentials in each slab's middle, and followed to the interface along any field there.", "check_against_measurements": {"summary": "The barriers were compared with published measurements on 249 pairs, whatever face was measured and with a pair's two barriers related by its measured gap, and were 0.45 eV off for electrons and 0.53 for holes (root mean square), with the largest misses on wide gaps. Their differences between two substrates under one metal beat predicting none, though for electrons only narrowly without the gaps of over 5 eV, but those between two metals on one substrate didn't: they were 0.44 eV off against 0.38, though 70% of those measured at 0.2 eV or more had the right sign. The works were compared with those of 62 pairs, mostly from liquid drops on ceramics or glass and then raised by 28% (the median by which the solid metals' calculated surface energies exceed their liquids' measured surface tensions), and were 0.76 J/m² too high on average, most of all on nitrides, SiC and diamond, and their differences were worse than predicting none (1.04 against 0.54 J/m²). The dipole is unchecked. Where two metals' barriers were calculated to differ by 0.65 eV or more, the measured difference was typically a third of that, so a ranking of metals is the calculation's, and may not hold in real contacts. The 25 electron barriers that were calculated at 0.6 eV or less, with 1.5 eV or more for holes, were 0.5 eV too low on average. About a fifth of the library was added after this comparison: most of its magnets, ordered alloys and semimetals, every crystal of over 24 atoms, and those with Pr, Nd or a noble gas. Eleven electron barriers with those metals, seven of them Cr's, were then 0.77 eV off, or 0.43 without Cr on BN, which was 2.2 eV too low. Three more were stopped unfinished.", "properties": {"electron barrier": {"bar": "missed, with an error in a change of substrate of 0.63 eV, against a bar of 0.40 and 1.31 for predicting no change", "least_change_taken_as_resolved": "0.65 eV"}, "hole barrier": {"bar": "missed, with an error in a change of substrate of 0.80 eV, against a bar of 0.40 and 1.71 for predicting no change", "least_change_taken_as_resolved": "0.8 eV"}}, "failed": {"a barrier's change between two metals on one substrate": "an error of 0.44 eV, against a bar of 0.40 and 0.38 for predicting no change", "work of separation": "an error in a change of 1.04 J/m², against a bar of 0.45 and 0.54 for predicting no change"}}, "known_limit": "Against measurements of liquid metals on crystals with a gap, this method's works of separation did worse than predicting no change. They are those of ideal, clean faces, and can be many times the measured ones, above all on diamond, SiC and nitrides.", "warnings": ["The 4f electrons of Nd are held in the core, as for a trivalent atom, by pslibrary's PAW files with an added f projector that was set by agreement with VASP.", "In real Nd₂O₂Te, 4f levels can lie inside this gap, which may then be narrower, and neither code has them.", "Nothing tests how far the two crystals would react in time, or whether this interface could be grown. Other faces, endings or oxygen contents can give very different values."], "substrate": {"formula": "Nd2O2Te", "space_group": "I4/mmm", "lattice_lengths_A": [4.046, 4.046, 12.863], "face": "(102)", "cells_in_the_ending": 1, "outer_planes_before_relaxing": "Nd, O₂Te at 0.6 Å, Nd at 1.2 Å, Nd at 1.7 Å", "on_the_relaxed_bare_face": "each element's outermost atom lies at a depth of 0.0 Å for Nd, 0.3 Å for O and 0.5 Å for Te", "hse06_gap_eV": 2.17, "r2scan_rvv10_gap_without_spin_orbit_coupling_eV": 1.97, "spin_orbit_coupling_included": true, "bare_ionisation_energy_eV": 3.86, "bare_electron_affinity_eV": 1.69}, "film": {"formula": "NbPd3", "space_group": "I4/mmm", "lattice_lengths_A": [3.896, 3.896, 7.995], "face": "(001)", "cells_in_the_ending": 1, "outer_planes_before_relaxing": "NbPd, Pd₂ at 2.0 Å", "on_the_relaxed_bare_face": "each element's outermost atom lies at a depth of 0.0 Å for Pd and 0.0 Å for Nb", "note": "The lattice lengths are the unstrained crystal's, and the bare levels the strained film's.", "bare_work_function_eV": 4.74}, "fit": "4 cells of NbPd₃(001) on 1 of Nd₂O₂Te(102), with [100] along [010], in 61.5 Å² and 103 atoms; the film is strained by +3.8% and −2.5% in the plane and −0.3% along its normal", "values": {"electron_barrier_eV": 0.88, "hole_barrier_eV": 1.29, "work_of_separation_J_per_m2": 1.89, "shortest_distance_across_A": 1.97, "interface_dipole_eV": 2.17}, "standard_errors": {}, "definitions": {"electron_barrier_eV": "The substrate's conduction edge less the Fermi level.", "hole_barrier_eV": "The Fermi level less the substrate's valence edge.", "work_of_separation_J_per_m2": "The energy to part the interface into two relaxed slabs, with the film still strained.", "shortest_distance_across_A": "The shortest distance between an atom of the substrate and one of the film.", "interface_dipole_eV": "How far joining raises the film's levels against the substrate's, from where a common vacuum level puts them."}, "search": ["the learned potential PET-MAD, with D3's dispersion, relaxed 32 placings of 2 pairs of endings, and has a work of separation of 1.85 J/m² for this one", "Nd₂O₂Te ends, before relaxing and in one cell of its face, in Nd, O₂Te at 0.6 Å, Nd at 1.2 Å, Nd at 1.7 Å", "NbPd₃ ends, before relaxing and in one cell of its face, in NbPd, Pd₂ at 2.0 Å", "the potential has no spin, and was given La in place of Nd"], "other_endings": ["in the same DFT with NbPd₃ ending in Pd₂, NbPd at 2.0 Å, which ranks 0.74 J/m² behind: electron barrier 1.49 eV, hole barrier 0.69 eV, dipole +1.22 eV and work of separation 1.14 J/m², with a bare work function of 4.39 eV for NbPd₃ and Pd–O nearest across (its joined cell's furthest atom, of Pd, moved 0.48 Å)"], "bonding": "shortest distance across 1.97 Å (Nb–O, the film's atom first); contacts within 1.17 times their covalent radii and 0.7 Å of both atoms' shortest: Nb–O 3.3 per nm² at 1.97–2.02 Å, Pd–Nd 6.5 per nm² at 2.69–3.83 Å, Nb–Te 1.6 per nm² at 2.83 Å, Nb–Nd 1.6 per nm² at 3.97 Å", "structure": {"cell_A": [[4.046, 0.0, 0.0], [0.0, 15.196, 0.0], [0.0, 0.0, 44.8]], "symbols": "Nd O O Te Nd Nd O O Te Nd Nd O O Te Nd Nd O O Te Nd Nd O O Te Nd Nd O O Te Nd Nd O O Te Nd Nd O O Te Nd Nd O O Te Nd Nd O O Te Nd Nd O O Te Nd Pd Pd Nb Pd Pd Pd Nb Pd Pd Pd Nb Pd Pd Pd Nb Pd Pd Pd Nb Pd Pd Pd Nb Pd Pd Pd Nb Pd Pd Pd Nb Pd Pd Pd Nb Pd Pd Pd Nb Pd Pd Pd Nb Pd Pd Pd Nb Pd", "substrate_atoms": 55, "positions_from_the_learned_potential_A": [[2.02, 13.28, 7.29], [0.0, 6.83, 7.82], [4.04, 14.24, 7.68], [4.05, 10.63, 7.74], [2.02, 7.83, 8.36], [4.05, 4.76, 8.98], [2.02, 13.44, 9.52], [2.02, 5.81, 9.55], [2.02, 2.06, 9.49], [4.04, 14.52, 10.08], [2.02, 11.34, 10.66], [0.0, 4.8, 11.29], [4.05, 12.42, 11.26], [4.04, 8.58, 11.23], [2.02, 5.82, 11.95], [4.04, 2.68, 12.37], [2.02, 11.34, 13.04], [2.02, 3.74, 13.04], [2.02, 15.14, 13.04], [4.05, 12.32, 13.66], [2.02, 9.28, 14.13], [0.0, 2.66, 14.75], [0.0, 10.26, 14.75], [0.0, 6.46, 14.75], [2.02, 3.65, 15.37], [0.0, 0.6, 15.84], [2.02, 9.18, 16.46], [2.02, 1.59, 16.46], [2.02, 12.98, 16.46], [4.05, 10.17, 17.08], [2.02, 7.12, 17.55], [0.0, 0.51, 18.17], [0.0, 8.11, 18.17], [0.0, 4.31, 18.17], [2.02, 1.5, 18.79], [0.0, 13.64, 19.27], [2.02, 7.03, 19.89], [2.02, 14.63, 19.89], [2.02, 10.83, 19.89], [4.04, 8.04, 20.56], [2.02, 4.99, 21.15], [0.0, 13.56, 21.62], [0.0, 6.02, 21.8], [0.0, 2.23, 21.76], [2.02, 14.63, 22.2], [0.0, 11.37, 22.57], [2.03, 4.99, 23.63], [2.03, 12.41, 23.21], [2.02, 8.77, 23.5], [0.0, 6.12, 24.23], [2.03, 2.89, 24.72], [0.01, 11.68, 25.82], [0.0, 3.91, 25.48], [0.0, 0.16, 24.94], [2.03, 12.8, 25.47], [2.03, 7.79, 37.51], [0.01, 5.89, 37.51], [0.01, 7.79, 35.67], [2.03, 5.89, 35.65], [0.01, 5.89, 33.66], [2.03, 7.79, 33.64], [2.03, 5.87, 31.67], [0.01, 7.74, 31.67], [2.03, 7.74, 29.69], [0.01, 5.89, 29.58], [0.01, 7.75, 27.75], [2.02, 5.96, 27.47], [2.03, 3.99, 37.51], [0.01, 2.09, 37.51], [0.01, 3.99, 35.67], [2.03, 2.09, 35.65], [0.01, 2.09, 33.66], [2.03, 3.99, 33.64], [2.03, 2.14, 31.66], [0.0, 4.01, 31.65], [2.03, 4.06, 29.62], [0.01, 2.17, 29.63], [0.01, 4.02, 27.47], [2.02, 2.16, 27.68], [2.03, 0.19, 37.51], [0.01, 13.49, 37.51], [0.01, 0.19, 35.67], [2.03, 13.49, 35.65], [0.01, 13.48, 33.66], [2.03, 0.19, 33.64], [2.03, 13.48, 31.68], [0.01, 0.22, 31.66], [2.03, 0.27, 29.72], [0.01, 13.49, 29.71], [0.01, 0.29, 27.75], [2.02, 13.51, 27.93], [2.03, 11.59, 37.51], [0.01, 9.69, 37.51], [0.01, 11.59, 35.67], [2.03, 9.69, 35.65], [0.01, 9.68, 33.66], [2.03, 11.58, 33.64], [2.03, 9.66, 31.7], [0.0, 11.57, 31.67], [2.03, 11.52, 29.72], [0.01, 9.62, 29.7], [0.01, 11.45, 27.75], [2.02, 9.62, 27.7]], "relaxed_positions_A": [[2.02, 13.28, 7.29], [0.0, 6.83, 7.82], [4.04, 14.24, 7.68], [4.05, 10.63, 7.74], [2.02, 7.83, 8.36], [4.05, 4.76, 8.98], [2.02, 13.44, 9.52], [2.02, 5.81, 9.55], [2.02, 2.06, 9.49], [4.04, 14.52, 10.08], [2.02, 11.34, 10.66], [0.0, 4.8, 11.29], [4.05, 12.42, 11.26], [4.04, 8.58, 11.23], [2.02, 5.82, 11.95], [4.04, 2.68, 12.37], [2.02, 11.34, 13.04], [2.02, 3.74, 13.04], [2.02, 15.14, 13.04], [4.05, 12.32, 13.66], [2.02, 9.28, 14.13], [0.0, 2.66, 14.75], [0.0, 10.26, 14.75], [0.0, 6.46, 14.75], [2.02, 3.65, 15.37], [0.0, 0.6, 15.84], [2.02, 9.18, 16.46], [2.02, 1.59, 16.46], [2.02, 12.98, 16.46], [4.05, 10.17, 17.08], [2.02, 7.12, 17.55], [0.0, 0.51, 18.17], [0.0, 8.11, 18.17], [0.0, 4.31, 18.17], [2.02, 1.5, 18.79], [0.0, 13.64, 19.27], [2.02, 7.03, 19.89], [2.02, 14.63, 19.89], [2.02, 10.83, 19.89], [4.05, 7.98, 20.54], [2.02, 5.01, 21.17], [0.0, 13.53, 21.57], [0.0, 5.98, 21.77], [0.0, 2.22, 21.68], [2.02, 14.56, 22.16], [0.0, 11.37, 22.5], [2.02, 4.95, 23.57], [2.02, 12.38, 23.12], [2.02, 8.74, 23.3], [0.0, 6.01, 24.17], [2.02, 2.87, 24.67], [0.0, 11.73, 25.77], [0.0, 3.88, 25.41], [0.0, 0.11, 24.83], [2.02, 12.71, 25.37], [2.03, 7.83, 37.47], [0.0, 5.93, 37.46], [0.01, 7.83, 35.63], [2.02, 5.93, 35.6], [0.0, 5.93, 33.61], [2.03, 7.83, 33.59], [2.03, 5.9, 31.61], [0.0, 7.78, 31.63], [2.03, 7.78, 29.64], [0.0, 5.92, 29.51], [0.0, 7.81, 27.71], [2.03, 6.06, 27.43], [2.03, 4.03, 37.47], [0.0, 2.13, 37.46], [0.01, 4.03, 35.63], [2.02, 2.13, 35.6], [0.0, 2.13, 33.61], [2.03, 4.03, 33.59], [2.03, 2.19, 31.62], [0.0, 4.06, 31.6], [2.03, 4.09, 29.56], [0.0, 2.2, 29.57], [0.0, 3.99, 27.42], [2.03, 2.17, 27.64], [2.03, 0.23, 37.47], [0.0, 13.53, 37.46], [0.01, 0.23, 35.63], [2.02, 13.53, 35.6], [0.0, 13.53, 33.61], [2.03, 0.23, 33.59], [2.03, 13.54, 31.65], [0.0, 0.28, 31.63], [2.03, 0.32, 29.72], [0.0, 13.54, 29.7], [0.0, 0.25, 27.66], [2.03, 13.59, 27.92], [2.03, 11.63, 37.47], [0.0, 9.73, 37.46], [0.01, 11.63, 35.63], [2.02, 9.73, 35.6], [0.0, 9.73, 33.61], [2.03, 11.63, 33.59], [2.03, 9.7, 31.67], [0.0, 11.61, 31.65], [2.03, 11.57, 29.7], [0.0, 9.66, 29.66], [0.0, 11.55, 27.73], [2.03, 9.68, 27.69]], "largest_force_eV_per_A": 0.061}, "run_times": ["structure search with the learned potential PET-MAD and D3 (103 atoms): 172 s on 16 vCPUs (AMD EPYC).", "r²SCAN+rVV10 potentials and edges of a bulk crystal in our DFT code (5 atoms): 9 s on 16 vCPUs (Intel Xeon).", "HSE06 band edges of a bulk crystal in our DFT code (5 atoms): 28 s on 16 vCPUs (AMD EPYC).", "r²SCAN+rVV10 relaxation of a slab in our DFT code, 5 runs (48 to 103 atoms): 41 to 933 s each on 16 vCPUs (Intel Xeon).", "r²SCAN+rVV10 single point of a slab in our DFT code, 5 runs (48 to 103 atoms): 27 to 331 s each on 16 vCPUs (Intel Xeon)."]}